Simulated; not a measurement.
{"formula": "HfAgSi", "space_group": "P-6m2", "property": "plasma frequency and Fermi velocity", "method": {"name": "r²SCAN", "program": "The DFT code and BoltzTraP2 26.3.1", "known_error": "In our tests on 28 metals, its plasma frequencies missed the measured ones by 13% in the median and were mostly too high, most of all in the magnets Fe and FeSn, at 1.7 and 2.6 times the measured."}, "notes": ["BoltzTraP2 interpolated the bands from 297 irreducible k-points. The sums over the Fermi surface are at 300 K, without spin–orbit coupling. The plasma frequency is Drude's, unscreened. All electrons are taken to have one mean free path λ, which isn't calculated. Correlations that make electrons heavier are left out."], "caution": "The crystal's structure or ground state is in some doubt; see the notes after the results.", "structure": {"cell": {"a": 4.332, "c": 3.144}, "sites": [["Hf", "1a", 0, 0, 0], ["Ag", "1d", "1/3", "2/3", 0.5], ["Si", "1f", "2/3", "1/3", 0.5]], "relaxed_in": "r²SCAN", "starting_structure": "a guess, made by putting other elements into a known structure and scaling its cell"}, "values": {"plasma_frequency_eV": 2.93, "rms_fermi_velocity_1e5_m_per_s": 3.35, "resistivity_times_mean_free_path_1e-16_ohm_m2": 20.9, "lowest_plasma_frequency_eV": 2.62, "highest_plasma_frequency_eV": 3.46, "resistivity_times_mean_free_path_along_best_axis_1e-16_ohm_m2": 13.0, "resistivity_times_mean_free_path_along_worst_axis_1e-16_ohm_m2": 29.9}, "ground_state": {"method": "r²SCAN", "program": "dft", "energy_above_hull_meV_per_atom": 350, "magnetic_order": "none"}, "notes_on_the_results": {"notes": ["The plasma frequency is 2.62 eV in the ab plane and 3.46 along c, with a root mean square of 2.93. On their own k-mesh, these sums have 0.50 states per eV and atom at the Fermi level.", "The resistivity times λ is 29.9 × 10⁻¹⁶ Ω m² in the ab plane and 13.0 along c, with a harmonic mean of 20.9.", "The remaining notes are on the crystal's structure and ground state.", "The crystal's relaxation moved far from the starting structure."]}, "run_times": {"this_property": ["r²SCAN single point with band energies, 3 runs (3 atoms, 1,053 k-points): from 9 s (bands at 128 k-points) to 14 s (bands at 320 k-points) on 4 vCPUs (AMD EPYC), summing to 33 s.", "BoltzTraP2, band interpolation and Boltzmann transport, 2 runs (3 atoms, 4 bands): 6 s (128 irreducible k-points) and 6 s (297 irreducible k-points) on 4 vCPUs (AMD EPYC).", "Together these used 3.0 vCPU-minutes."]}}